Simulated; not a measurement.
{"series": "Adsorption of thiophene on α-Al₂O₃(0001)", "what_changes": "how the surface is ended", "about": "These values are gathered from the members' own records, and the series may have further members that aren't given here. A pair of members is compared in the methods that have both. The methods disagree on it if two put it in opposite orders, each by more than any stated margin, and it's otherwise too close to tell if one is within that margin. Signs are counted likewise. A percentage is null where the mean size is within the margin. Agreement between methods doesn't show that they're right.", "quantities": [{"quantity": "adsorption energy, in eV", "methods_and_checks": ["Plane-wave PAW DFT, with one adsorbate in a periodic slab's cell. A learned potential proposed the poses, r²SCAN+rVV10 relaxed the best, and the other functionals took its lowest structure, which they relaxed again on metals and left as it was elsewhere, so another form may be lower in them. Each value is for the lowest structure found in which the adsorbate stays whole, counted from the clean slab and the free adsorbate, and is negative for binding. A member that reacted in every start, or in effect in its lowest structure, is missing. Reactions weren't searched for and no barrier was calculated, so a member with no remark on a lower product may be only metastable too. Members can also differ in their cell, as each one's coverage shows, and unlike surfaces in their slab's thickness and in how fully they're ended."], "members": [{"member": "bare α-Al₂O₃(0001)", "note": "0.7 per nm²; C bonded to the surface's Al at 2.26 Å; its class is unchecked against measurements", "r²SCAN+rVV10": -1.07, "rev-vdW-DF2": -0.94, "RPBE-D3": -0.96, "HSE06-D3": -1.22, "ωB97M-V": -1.11}, {"member": "fluorinated α-Al₂O₃(0001), with 15.3 bridging F per nm²", "note": "0.7 per nm²; no bond to the surface; its class is unchecked against measurements", "r²SCAN+rVV10": -0.35, "rev-vdW-DF2": -0.29, "RPBE-D3": -0.33, "HSE06-D3": -0.43, "ωB97M-V": -0.37}, {"member": "hydroxylated α-Al₂O₃(0001), with 15.3 bridging OH per nm²", "note": "0.7 per nm²; no bond to the surface; its class is unchecked against measurements", "r²SCAN+rVV10": -0.49, "rev-vdW-DF2": -0.43, "RPBE-D3": -0.52, "HSE06-D3": -0.58, "ωB97M-V": -0.54}], "agreement": {"margin": 0.05, "all methods": {"on_each_member's_sign": {"agree": 3, "disagree": 0}, "on_each_pair's_order": {"agree": 3, "disagree": 0}}, "rev-vdW-DF2 against r²SCAN+rVV10": {"on_each_member's_sign": {"agree": 3, "disagree": 0}, "on_each_pair's_order": {"agree": 3, "disagree": 0}, "mean_difference": 0.0833, "mean_absolute_difference_as_percent_of_the_mean_size": 13.1, "mean_absolute_difference_in_changes_between_members_as_percent_of_their_mean_size": 9.7}, "RPBE-D3 against r²SCAN+rVV10": {"on_each_member's_sign": {"agree": 3, "disagree": 0}, "on_each_pair's_order": {"agree": 3, "disagree": 0}, "mean_difference": 0.0333, "mean_absolute_difference_as_percent_of_the_mean_size": 8.4, "mean_absolute_difference_in_changes_between_members_as_percent_of_their_mean_size": 19.4}, "HSE06-D3 against r²SCAN+rVV10": {"on_each_member's_sign": {"agree": 3, "disagree": 0}, "on_each_pair's_order": {"agree": 3, "disagree": 0}, "mean_difference": -0.107, "mean_absolute_difference_as_percent_of_the_mean_size": 16.8, "mean_absolute_difference_in_changes_between_members_as_percent_of_their_mean_size": 9.7}, "ωB97M-V against r²SCAN+rVV10": {"on_each_member's_sign": {"agree": 3, "disagree": 0}, "on_each_pair's_order": {"agree": 3, "disagree": 0}, "mean_difference": -0.0367, "mean_absolute_difference_as_percent_of_the_mean_size": 5.8, "mean_absolute_difference_in_changes_between_members_as_percent_of_their_mean_size": 4.2}}}]}